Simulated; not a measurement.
{"series": "Single impacts of Cl on bare Mo(110), along the normal, aimed at a point 0.1 Å from the highest Mo atom", "what_changes": "the impact's energy", "about": "These values are gathered from the members' own records, and the series may have further members that aren't given here. A pair of members is compared in the methods that have both. The methods disagree on it if two put it in opposite orders, each by more than any stated margin, and it's otherwise too close to tell if one is within that margin. Signs are counted likewise. A percentage is null where the mean size is within the margin. Agreement between methods doesn't show that they're right.", "quantities": [{"quantity": "the share of its energy that the projectile takes away, in %", "methods_and_checks": ["Each value is from one trajectory of a neutral atom into a slab at rest, by Born–Oppenheimer dynamics in VASP in the functional that is named. It hasn't been checked against measurements. The periodic cells are small, which can change what leaves and the damage. Such cells were tested against much larger ones with Ar, on a learned potential. Where either cell lost an atom off its top, both lost as many in about 70%. The counts of broken bonds differed by 28% of their mean. Bonds are judged by distance."], "members": [{"member": "5 eV", "note": "In r²SCAN: The Cl is reflected, but lacks 0.22 eV along the normal to get away, and so would fall back and probably bond, which wasn't followed. Nothing else leaves within 157 fs. No bond is left broken or new. Its own record lists a doubt.", "r²SCAN": 0.0}, {"member": "25 eV", "note": "In r²SCAN: The Cl is reflected, and keeps 4.90 eV (19.6% of its energy). Nothing else leaves within 376 fs. No bond is left broken or new.", "r²SCAN": 19.6}]}, {"quantity": "the projectile's greatest depth beneath the host's highest atom, in Å", "methods_and_checks": ["Each value is from one trajectory of a neutral atom into a slab at rest, by Born–Oppenheimer dynamics in VASP in the functional that is named. It hasn't been checked against measurements."], "members": [{"member": "5 eV", "note": "Its own record lists a doubt.", "r²SCAN": -1.66}, {"member": "25 eV", "r²SCAN": -1.34}]}, {"quantity": "the greatest kinetic energy of any of the slab's atoms, in eV", "methods_and_checks": ["Each value is from one trajectory of a neutral atom into a slab at rest, by Born–Oppenheimer dynamics in VASP in the functional that is named. It hasn't been checked against measurements."], "members": [{"member": "5 eV", "note": "Its own record lists a doubt.", "r²SCAN": 4.75}, {"member": "25 eV", "r²SCAN": 18.45}]}, {"quantity": "the potential energy at the step with the greatest force on the projectile, in eV", "methods_and_checks": ["Single points in VASP on structures from one r²SCAN trajectory for each member, counted from the slab at rest and the projectile far away. All the methods share those structures, and what an impact leaves is partly chance, so their agreement doesn't make a jump between members a trend. No such energy has been checked against a measurement."], "members": [{"member": "5 eV", "note": "Its own record lists a doubt.", "r²SCAN": 3.47, "r²SCAN+rVV10": 3.29, "PBEsol": 2.85, "RPBE": 4.01}, {"member": "25 eV", "r²SCAN": 18.47, "r²SCAN+rVV10": 18.28, "PBEsol": 17.59, "RPBE": 19.06}], "agreement": {"margin": 0.2, "all methods": {"on_each_member's_sign": {"agree": 2, "disagree": 0}, "on_each_pair's_order": {"agree": 1, "disagree": 0}}, "r²SCAN+rVV10 against r²SCAN": {"on_each_member's_sign": {"agree": 2, "disagree": 0}, "on_each_pair's_order": {"agree": 1, "disagree": 0}, "mean_difference": -0.185, "mean_absolute_difference_as_percent_of_the_mean_size": 1.7, "mean_absolute_difference_in_changes_between_members_as_percent_of_their_mean_size": 0.1}, "PBEsol against r²SCAN": {"on_each_member's_sign": {"agree": 2, "disagree": 0}, "on_each_pair's_order": {"agree": 1, "disagree": 0}, "mean_difference": -0.75, "mean_absolute_difference_as_percent_of_the_mean_size": 6.8, "mean_absolute_difference_in_changes_between_members_as_percent_of_their_mean_size": 1.7}, "RPBE against r²SCAN": {"on_each_member's_sign": {"agree": 2, "disagree": 0}, "on_each_pair's_order": {"agree": 1, "disagree": 0}, "mean_difference": 0.565, "mean_absolute_difference_as_percent_of_the_mean_size": 5.2, "mean_absolute_difference_in_changes_between_members_as_percent_of_their_mean_size": 0.3}}}]}